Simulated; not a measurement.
{"formula": "Fr2KGa3F12", "space_group": "R-3m", "property": "orbital make-up of the electronic states", "method": {"name": "r²SCAN, with Löwdin's projections of the states", "program": "our DFT code", "known_error": "In our tests on 61 crystals, our DFT code and VASP agreed within 0.05 eV on a centre and 1 point on a share nine times in ten, but another choice of orbitals often changes a share by 10 to 60% of itself, and typically moves a centre by 0.1 eV, or by 0.3 for an early metal's d and 0.7 for a metal's p."}, "notes": ["Our DFT code projects the states on free atoms' orbitals, made orthogonal by Löwdin's method, and our own script averages over energy, so counts and shares are approximate.", "A shell's centre is the mean energy of the middle 80% of its filled states, over all its element's atoms, and its marks are the means around their 10% and 90% points. Its count includes its share of the bonds, so a formally empty shell has one too.", "What a shell has below the lowest energy that is counted, as in the 2s bands of N, O and F, is left out, so its count can be short.", "Energies are from the valence-band top, and states are counted down to −12 eV, or −17 for K 3p and Ga 4s. A shell may have gaps between its marks, so its centre is a mean and needn't be a level. Weight in a distant band can pull a mark far out, and the centre too.", "The shares of the highest filled and the lowest empty state are means over any states that are degenerate with them. Those within 0.3 eV can differ, since a flatter band nearby can outweigh that state.", "The values leave out spin–orbit coupling.", "The remaining notes are on the crystal's structure and ground state.", "Nearly all the compounds of Fr from which the hull is built are copies of like elements' compounds, so a missing competing phase is likelier than usual.", "The gap of a halide in r²SCAN is typically 25 to 35% too narrow, by our tests."], "caution": "Some of these results are doubtful; see the notes after them.", "structure": {"cell": {"a": 7.4, "c": 18.91}, "sites": [["Fr", "6c", 0, 0, 0.3848], ["K", "3a", 0, 0, 0], ["Ga", "9d", 0.5, 0, 0.5], ["F", "18h", 0.1262, 0.8738, 0.1596], ["F", "18h", 0.156, 0.844, 0.737]], "relaxed_in": "r²SCAN", "starting_structure": "a guess, made by putting other elements into another crystal's structure, with its cell estimated from like compounds, by learned potentials and a fit to DFT's volumes"}, "values": {"filled_shells": {"K 3p": {"electrons_per_atom": 6.0, "centre_eV": -8.83, "lower_mark_eV": -8.9, "upper_mark_eV": -8.8}, "Ga 4s": {"electrons_per_atom": 0.4, "centre_eV": -5.01, "lower_mark_eV": -5.8, "upper_mark_eV": -2.7}, "Ga 4p": {"electrons_per_atom": 0.6, "centre_eV": -3.0, "lower_mark_eV": -4.6, "upper_mark_eV": -1.4}, "F 2p": {"electrons_per_atom": 5.7, "centre_eV": -1.33, "lower_mark_eV": -3.9, "upper_mark_eV": -0.2}}, "shares_within_0.3_eV_of_the_valence_band_top_percent": {"F 2p": 97, "the rest": 3}, "shares_within_0.3_eV_of_the_conduction_band_bottom_percent": {"Ga 4s": 31, "F 2p": 9, "Ga 4p": 1, "the rest": 60}, "shares_of_the_highest_filled_state_percent": {"F 2p": 96, "the rest": 4}, "shares_of_the_lowest_empty_state_percent": {"Ga 4s": 29, "F 2p": 7, "the rest": 64}}, "ground_state": {"method": "r²SCAN", "program": "our DFT code", "energy_above_hull_meV_per_atom": 0, "magnetic_order": "none"}, "notes_on_the_results": {"notes": ["The highest energy at which K 3p holds most of the states is −8.79 eV, and the next band begins 2.90 eV above that.", "The rest of the states lies in shells that aren't named, such as most elements' outer s, or in no orbital, as between the atoms. At the conduction-band bottom it is so large that the named shells are a poor description. Most metals' empty p shells aren't projected on, so their neighbours' counts and shares take in part of that weight."]}, "run_times": {"this_property": ["Our DFT code, r²SCAN single point with density of states (18 atoms, 4×4×4 k-mesh, 9×9×9 k-mesh for the density of states): 25 s on 16 vCPUs (Intel Xeon)."]}}